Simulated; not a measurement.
{"formula": "Sr7Y6F31", "space_group": "R3", "property": "magnetic ground state among collinear orders", "method": {"name": "r²SCAN", "program": "dft", "known_error": "On insulators without a U in our tests, it told rightly whether a magnet has a net moment or is an antiferromagnet in 124 of 135, missed measured ordered moments by 0.4 μB on average, and gave an order to 9 of 22 that really have none. Its competing phases and elements may have used any of our builds. Put on one zero, their energies agreed within 0.13 meV per atom in nine of ten, but about one magnetic run in fifty ended in another state."}, "notes": ["The moments are spins alone, and a site's is that within a sphere whose radius is about 0.4 of its atom's shortest bond.", "A label such as Y2 counts that element's sites, in the structure's order."], "caution": "Some of these results are doubtful; see the notes after them.", "structure": {"cell": {"a": 14.385, "c": 9.89}, "sites": [["Sr", "3a", 0, 0, 0], ["Sr", "9b", 0.0097, 0.5752, 0.6802], ["Sr", "9b", 0.1007, 0.3427, 0.6718], ["Y", "9b", 0.0512, 0.1784, 0.3293], ["Y", "9b", 0.1827, 0.1302, 0.6896], ["F", "3a", 0, 0, 0.4016], ["F", "9b", 0.0208, 0.5776, 0.9317], ["F", "9b", 0.0288, 0.6035, 0.4287], ["F", "9b", 0.0407, 0.1441, 0.7699], ["F", "9b", 0.0512, 0.8382, 0.5096], ["F", "9b", 0.0508, 0.185, 0.0941], ["F", "9b", 0.0906, 0.3624, 0.9231], ["F", "9b", 0.1081, 0.3532, 0.4192], ["F", "9b", 0.1525, 0.1092, 0.2484], ["F", "9b", 0.1718, 0.4542, 0.1748], ["F", "9b", 0.1878, 0.1362, 0.9245]], "relaxed_in": "r²SCAN", "starting_structure": "a guess, made by putting other elements into another crystal's structure, and relaxing or resizing it with learned potentials"}, "values": {"magnetic_order": "antiferromagnetic", "kind_of_order_is_decided_in_this_method": true, "net_moment_μB_per_formula_unit": 0.0, "site_moments_μB": {"Y2": [0.06, -0.06], "F1": [0.02, -0.02], "F4": [0.02, -0.02]}, "list_of_orders": [{"order": "the ground state's order (spins opposed in all of the Y2–Y2 pairs at 5.62 Å)", "energy_meV_per_magnetic_atom": -0.3}, {"order": "spins opposed in 2/3 of the Y2–Y2 pairs at 5.62 Å", "energy_meV_per_magnetic_atom": -0.2}, {"order": "spins opposed in 1/3 of the Y2–Y2 pairs at 5.62 Å", "energy_meV_per_magnetic_atom": -0.1}, {"order": "parallel spins", "energy_meV_per_magnetic_atom": 0}]}, "ground_state": {"method": "r²SCAN", "program": "dft", "energy_above_hull_meV_per_atom": 11}, "notes_on_the_results": {"notes": ["By their coarse meshes of k-points, the list's energies can be several meV off.", "The crystal's relaxation moved far from the starting structure.", "Spins are parallel out to 4.06 Å, and opposed in all of the Y2–Y2 pairs at 5.62 Å and in all at 6.90 Å. Each spin is spread over several atoms or lies between them. The spin density's absolute value adds up to 1.03 μB per formula unit, and the moments within atomic spheres, without their signs, to 0.29. The state that counts as parallel spins has a net moment of 1.00 μB per formula unit.", "This is the lowest state found from eight collinear starts. The list's distances and energies, per magnetic atom, are from rougher runs with fewer k-points, on the structure relaxed from parallel spins. With the full k-points, and relaxed only where that promised a gain, this state lies 0.3 meV per magnetic atom below parallel spins. Relaxing this order promised next to no gain, so its structure is the one to which the parallel start relaxed. Most of the moment lies outside the spheres of the atoms that count as magnetic, so these energies aren't couplings between those atoms' spins. The list leaves out the starts that lost their opposed spins, or that were compared only on other k-points. The atoms that count as magnetic here are half of the Y.", "Where a spin is spread over several atoms, as here, the gap in r²SCAN was typically about half of HSE06's in our tests."]}}